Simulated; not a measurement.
{"formula": "Pt4GaSi", "space_group": "P4/mmm", "property": "plasma frequency and Fermi velocity", "method": {"name": "r²SCAN", "program": "The DFT code and BoltzTraP2 26.3.1", "known_error": "In our tests on 28 metals, its plasma frequencies missed the measured ones by 13% in the median and were mostly too high, most of all in the magnets Fe and FeSn, at 1.7 and 2.6 times the measured."}, "notes": ["BoltzTraP2 interpolated the bands from 1305 irreducible k-points. The sums over the Fermi surface are at 300 K, without spin–orbit coupling. The plasma frequency is Drude's, unscreened. All electrons are taken to have one mean free path λ, which isn't calculated. Correlations that make electrons heavier are left out."], "values": {"plasma_frequency_eV": 6.17, "rms_fermi_velocity_1e5_m_per_s": 12.9, "resistivity_times_mean_free_path_1e-16_ohm_m2": 17.2, "lowest_plasma_frequency_eV": 6.16, "highest_plasma_frequency_eV": 6.2, "resistivity_times_mean_free_path_along_best_axis_1e-16_ohm_m2": 17.0, "resistivity_times_mean_free_path_along_worst_axis_1e-16_ohm_m2": 17.3}, "structure": {"cell": {"a": 4.055, "c": 5.778}, "sites": [["Pt", "4i", 0, 0.5, 0.258], ["Ga", "1a", 0, 0, 0], ["Si", "1d", 0.5, 0.5, 0.5]], "relaxed_in": "r²SCAN", "starting_structure": "a guess, made by putting other elements into another crystal's structure, and relaxing or resizing it with learned potentials"}, "ground_state": {"method": "r²SCAN", "program": "dft", "energy_above_hull_meV_per_atom": 0, "magnetic_order": "none"}, "notes_on_the_results": {"notes": ["The plasma frequency is 6.16 eV in the ab plane and 6.20 along c, with a root mean square of 6.17. On their own k-mesh, these sums have 0.14 states per eV and atom at the Fermi level.", "The resistivity times λ is 17.3 × 10⁻¹⁶ Ω m² in the ab plane and 17.0 along c, with a harmonic mean of 17.2."]}, "run_times": {"this_property": ["r²SCAN single point with band energies, 5 runs (6 atoms, 490 k-points): from 12 s (bands at 90 k-points) to 24 s (bands at 320 k-points) on 4 vCPUs (AMD EPYC), summing to 93 s.", "r²SCAN single point with band energies, 2 runs (6 atoms, 490 k-points): 7 s (bands at 486 k-points) and 14 s (bands at 1,305 k-points) on 16 vCPUs (AMD EPYC).", "BoltzTraP2, band interpolation and Boltzmann transport, 4 runs (6 atoms, 6 bands): from 10 s (90 irreducible k-points) to 21 s (1,305 irreducible k-points) on 4 vCPUs (AMD EPYC), summing to 55 s.", "Together these used 15 vCPU-minutes."]}}